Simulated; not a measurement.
{"material": "amorphous Si₄₆Y₂₈Al₂₆ oxynitride with 12% N", "family": "silicate, aluminate and oxynitride glasses", "design": {"Al": 26, "Mg": 0, "Sr": 0, "La": 0, "Y": 28, "Sc": 0, "Ta": 0, "Ti": 0, "nitrogen": 12}, "nominal_atomic_percent": {"Si": 17.48, "Y": 10.64, "Al": 9.88, "O": 54.57, "N": 7.44}, "method": "One small cell of this glass, which a learned potential quenched from the melt. r²SCAN in the DFT code relaxed the atoms without spin, in a cell whose volume the potential had set, and HSE06 was run on the result. A gap lies between a cell's highest filled and lowest empty levels at Γ, so tail and defect states count. The formation energy is from the elements' crystals and O₂ and N₂ molecules, with no correction. The quench is many orders of magnitude faster than any real melt's, and the glass has no hydrogen or pores, so a deposited film may be denser or lighter. This composition may crystallise, unmix or lose nitrogen when it is really melted.", "check_against_measurements": "None of these values has been checked against measurements.", "atoms_in_the_cell": {"Al": 7, "N": 6, "O": 43, "Si": 14, "Y": 9}, "shows_crystalline_order": false, "formation_energy_ev_per_atom": -2.975, "r2scan_gap_ev": 3.294, "hse06_gap_ev": 4.217, "relaxation": {"converged": true, "steps": 6, "energy_change_ev": -0.1, "largest_force_left_ev_per_angstrom": 0.033}, "structure_from_the_learned_potential": {"cubic_cell_side_angstrom": 10.119, "positions_angstrom": {"Al": [[9.792, 5.078, 7.914], [5.442, 1.487, 3.976], [3.956, 4.057, 0.521], [8.732, 10.118, 9.871], [6.117, 1.474, 8.527], [6.266, 4.727, 8.664], [4.665, 9.405, 2.27]], "N": [[2.341, 3.342, 4.033], [8.291, 8.352, 0.103], [1.577, 5.601, 7.289], [3.186, 2.576, 1.296], [4.591, 5.58, 7.508], [3.499, 7.03, 9.832]], "O": [[9.66, 3.374, 7.172], [0.767, 7.519, 9.583], [0.704, 6.776, 4.764], [2.997, 4.078, 9.126], [6.362, 0.239, 4.827], [7.553, 1.221, 9.461], [3.355, 9.859, 1.135], [5.075, 7.741, 1.813], [1.655, 1.437, 6.135], [5.254, 4.737, 4.984], [6.372, 2.939, 3.507], [3.021, 3.421, 6.724], [6.428, 3.024, 7.687], [6.046, 7.231, 5.744], [9.432, 6.568, 6.872], [3.849, 5.305, 1.801], [1.371, 8.428, 6.764], [9.804, 9.707, 4.057], [7.946, 4.743, 8.055], [10.087, 0.426, 8.695], [3.808, 9.343, 3.789], [2.469, 7.362, 2.3], [6.14, 6.498, 9.288], [7.23, 5.611, 3.441], [4.28, 8.305, 7.819], [7.732, 4.093, 5.509], [0.084, 8.553, 1.863], [4.117, 1.576, 5.125], [5.694, 4.014, 0.087], [8.154, 9.121, 6.253], [0.959, 4.103, 1.972], [8.573, 0.495, 1.648], [5.019, 1.399, 9.861], [0.18, 4.304, 9.521], [8.478, 3.702, 1.308], [8.133, 1.617, 6.402], [1.233, 1.312, 2.517], [3.566, 6.747, 5.196], [7.849, 8.261, 3.035], [2.61, 0.926, 9.146], [5.964, 0.26, 7.287], [5.584, 0.744, 2.386], [9.416, 6.104, 1.167]], "Si": [[3.525, 1.203, 0.36], [1.926, 2.75, 2.483], [9.815, 4.486, 0.956], [3.006, 4.78, 7.651], [3.686, 6.882, 1.341], [6.685, 4.344, 4.284], [8.96, 9.394, 2.67], [9.731, 7.636, 0.523], [7.986, 3.317, 6.949], [4.684, 6.97, 8.676], [7.188, 0.288, 6.208], [2.751, 2.448, 5.402], [0.891, 6.878, 6.401], [4.891, 6.077, 5.827]], "Y": [[2.284, 5.614, 3.73], [8.167, 7.181, 5.027], [6.94, 2.208, 1.268], [4.57, 9.068, 5.777], [7.09, 6.799, 1.366], [2.27, 8.778, 8.892], [1.759, 9.424, 3.04], [10.112, 0.064, 6.347], [1.22, 2.442, 8.401]]}}, "structure_relaxed_by_dft": {"cubic_cell_side_angstrom": 10.119, "positions_angstrom": {"Al": [[9.783, 5.091, 7.927], [5.444, 1.496, 3.962], [3.977, 4.055, 0.538], [8.697, 10.096, 9.862], [6.103, 1.461, 8.52], [6.248, 4.718, 8.646], [4.666, 9.412, 2.289]], "N": [[2.331, 3.365, 4.048], [8.284, 8.316, 0.092], [1.579, 5.605, 7.308], [3.233, 2.582, 1.338], [4.59, 5.559, 7.518], [3.502, 7.057, 9.832]], "O": [[9.655, 3.377, 7.18], [0.76, 7.51, 9.563], [0.682, 6.772, 4.768], [2.989, 4.085, 9.154], [6.356, 0.23, 4.809], [7.543, 1.231, 9.463], [3.349, 9.865, 1.158], [5.083, 7.757, 1.814], [1.674, 1.41, 6.105], [5.253, 4.731, 4.98], [6.38, 2.948, 3.5], [2.977, 3.403, 6.764], [6.421, 3.017, 7.681], [6.05, 7.199, 5.767], [9.437, 6.567, 6.88], [3.883, 5.325, 1.798], [1.363, 8.42, 6.755], [9.809, 9.722, 4.044], [7.935, 4.749, 8.051], [10.041, 0.42, 8.655], [3.802, 9.363, 3.808], [2.485, 7.371, 2.306], [6.125, 6.49, 9.292], [7.252, 5.608, 3.461], [4.267, 8.28, 7.782], [7.729, 4.106, 5.518], [0.094, 8.58, 1.826], [4.139, 1.627, 5.126], [5.708, 3.995, 0.078], [8.156, 9.13, 6.222], [1.002, 4.113, 1.946], [8.55, 0.472, 1.633], [4.986, 1.375, 9.836], [0.178, 4.322, 9.522], [8.522, 3.681, 1.305], [8.125, 1.615, 6.398], [1.233, 1.331, 2.489], [3.573, 6.734, 5.214], [7.865, 8.257, 3.047], [2.537, 0.929, 9.215], [5.983, 0.236, 7.277], [5.593, 0.75, 2.374], [9.424, 6.109, 1.183]], "Si": [[3.51, 1.208, 0.38], [1.939, 2.761, 2.495], [9.839, 4.496, 0.963], [3.0, 4.782, 7.678], [3.693, 6.892, 1.343], [6.689, 4.341, 4.287], [8.969, 9.394, 2.665], [9.738, 7.625, 0.51], [7.986, 3.318, 6.956], [4.682, 6.971, 8.674], [7.189, 0.297, 6.186], [2.756, 2.466, 5.407], [0.888, 6.863, 6.406], [4.891, 6.052, 5.84]], "Y": [[2.275, 5.636, 3.729], [8.179, 7.141, 5.012], [6.958, 2.222, 1.262], [4.599, 9.038, 5.765], [7.095, 6.835, 1.344], [2.268, 8.777, 8.895], [1.754, 9.451, 3.021], [10.106, 0.055, 6.357], [1.198, 2.437, 8.404]]}}, "run_times": ["a learned potential's quench at 7 K/ps in LAMMPS, 4 melts to a run, 4 runs (400 atoms): 3,305 to 3,688 s each on 4 vCPUs (Intel Xeon).", "a learned potential's quench of 6 small cells in LAMMPS (79 atoms): 219 s on 4 vCPUs (AMD EPYC).", "r²SCAN relaxation, 6 runs (79 atoms): 23 to 87 s each on 16 vCPUs (Intel Xeon).", "r²SCAN single point, 6 runs (79 atoms): 8 to 18 s each on 16 vCPUs (Intel Xeon).", "HSE06 single point, 6 runs (79 atoms): 17 to 30 s each on 16 vCPUs (Intel Xeon)."]}